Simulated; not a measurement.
{"title": "A molecule breaks one of a surface atom's bonds (the etchant: ClF₃; the proton's relay: none; the surface: amorphous Si₃N₄ with 4.3 F and 4.3 NH per nm²; the site: 2; the bond: to *N (a back bond); the atom's end groups: F₂; the atom's bonds to the solid: 2; the earlier steps: 1 × HF)", "sort": "a molecule breaks one of a surface atom's bonds", "series": [{"series": "A molecule breaks one of a surface atom's bonds (the proton's relay: none; the surface: amorphous Si₃N₄ with 4.3 F and 4.3 NH per nm²; the site: 2; the bond: to *N (a back bond); the atom's end groups: F₂; the atom's bonds to the solid: 2; the earlier steps: 1 × HF)", "what_changes": "the etchant", "here": "ClF₃"}, {"series": "A molecule breaks one of a surface atom's bonds (the etchant: ClF₃; the proton's relay: none; the atom's end groups: F₂; the atom's bonds to the solid: 2; the earlier steps: 1 × HF; the kind of bond: one to the solid)", "what_changes": "the surface and its site", "here": "amorphous Si₃N₄ with 4.3 F and 4.3 NH per nm²; site 2; (*N)₂SiF₂; bond to *N (a back bond)"}, {"series": "A molecule breaks one of a surface atom's bonds (the etchant: ClF₃; the proton's relay: none; the surface: amorphous Si₃N₄ with 4.3 F and 4.3 NH per nm²; the site: 2; the atom's end groups at first: F; the kind of bond: one to the solid; the earlier steps' gas: HF)", "what_changes": "the number of earlier steps on that atom", "here": "1, (*N)₂SiF₂, bond to *N (a back bond)"}], "method": "The structures were to be converged with r²SCAN+rVV10 on a slab, in VASP 6.6.1, after any search for them with a learned potential.", "no_result": "The potential found no product of an earlier step that holds together. ", "run_times": ["search for the lowest product with the learned potential PET-MAD and D3(BJ), 2 runs (97 atoms): 354 to 442 s each on 16 vCPUs (AMD EPYC, Intel Xeon)."]}